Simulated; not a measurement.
{"series": "Reactions of TaH2(CH3)Cl2 in the gas: exchange at Ta–CH3", "what_changes": "the other molecule", "about": "These values are gathered from the members' own records, and the series may have further members that aren't given here. A pair of members is compared in the methods that have both. The methods disagree on it if two put it in opposite orders, each by more than any stated margin, and it's otherwise too close to tell if one is within that margin. Signs are counted likewise. A percentage is null where the mean size is within the margin. Agreement between methods doesn't show that they're right.", "quantities": [{"quantity": "the reaction's enthalpy at 298 K, in kJ/mol", "methods_and_checks": ["Single points in def2-TZVPD in PySCF, on ωB97X-D3(BJ) structures (or in a few cases ωB97X-V's) that the learned potential OrbMol-v2 proposed, with harmonic thermal terms. Each is one reaction of free molecules in the gas, which was listed by rule, and the pair may react faster in another way. Against measurements on small molecules, ωB97M-V missed three of our five marks. Its reaction enthalpies are off by 7 kJ/mol on average (8%) in 27 cases with no transition metal, which passed, and by 20 (24%) in 14 with one, which missed. Its 16 rates of abstraction are off threefold on average, which passed. Its 12 other rates are off twentyfold, and their changes between like cases by 106%, which missed. The worst are its only two of transition metals: Ti(NMe2)4 with NH3 is ten million times too slow, for no known reason, and Fe(CO)4 with H2, which changes spin, 20,000 times too fast. Its 20 activation energies are off by 7 kJ/mol (42%), which missed. In that order CCSD(T), which lacks that Ti case, is off by 6%, 16%, elevenfold, eightfold and 21%. Four more cases have no calculated rate. Nearly all the rates are of silanes and germanes, and none is of Mo, W, Ru, Rh or Ir, nor of an exchange between centres, a silylation, an addition to an oxo or a transfer of O."], "members": [{"member": "TaH2(CH3)Cl2 + AlH3 → TaH3Cl2 + AlH2(CH3)", "note": "Its own record has doubts.", "ωB97M-V": -8.5, "PW6B95-D3(BJ)": -1.8, "PBE0-D3(BJ)": -4.5, "r²SCAN-D4": 1.8}, {"member": "TaH2(CH3)Cl2 + BH3 → TaH3Cl2 + BH2CH3", "note": "Its own record has doubts.", "ωB97M-V": -20.2, "PW6B95-D3(BJ)": -14.6, "PBE0-D3(BJ)": -18.6, "r²SCAN-D4": -10.8}, {"member": "TaH2(CH3)Cl2 + H2 → TaH3Cl2 + CH4", "ωB97M-V": -21.5, "PW6B95-D3(BJ)": -16.1, "PBE0-D3(BJ)": -17.8, "r²SCAN-D4": -7.6}, {"member": "TaH2(CH3)Cl2 + SiH4 → TaH3Cl2 + SiH3CH3", "ωB97M-V": -4.8, "PW6B95-D3(BJ)": 2.5, "PBE0-D3(BJ)": -1.0, "r²SCAN-D4": 7.3}], "agreement": {"margin": 4.0, "all methods": {"on_each_member's_sign": {"agree": 2, "disagree": 1, "too_close_to_tell": 1}, "on_each_pair's_order": {"agree": 4, "disagree": 0, "too_close_to_tell": 2}}, "PW6B95-D3(BJ) against ωB97M-V": {"on_each_member's_sign": {"agree": 2, "disagree": 0, "too_close_to_tell": 2}, "on_each_pair's_order": {"agree": 4, "disagree": 0, "too_close_to_tell": 2}, "mean_difference": 6.25, "mean_absolute_difference_as_percent_of_the_mean_size": 45.5, "mean_absolute_difference_in_changes_between_members_as_percent_of_their_mean_size": 11.0}, "PBE0-D3(BJ) against ωB97M-V": {"on_each_member's_sign": {"agree": 3, "disagree": 0, "too_close_to_tell": 1}, "on_each_pair's_order": {"agree": 4, "disagree": 0, "too_close_to_tell": 2}, "mean_difference": 3.27, "mean_absolute_difference_as_percent_of_the_mean_size": 23.8, "mean_absolute_difference_in_changes_between_members_as_percent_of_their_mean_size": 11.8}, "r²SCAN-D4 against ωB97M-V": {"on_each_member's_sign": {"agree": 2, "disagree": 1, "too_close_to_tell": 1}, "on_each_pair's_order": {"agree": 4, "disagree": 0, "too_close_to_tell": 2}, "mean_difference": 11.4, "mean_absolute_difference_as_percent_of_the_mean_size": 83.1, "mean_absolute_difference_in_changes_between_members_as_percent_of_their_mean_size": 24.8}}}, {"quantity": "the enthalpy of the fastest path's highest saddle over the free reactants at 298 K, in kJ/mol", "methods_and_checks": ["Single points in def2-TZVPD in PySCF, on ωB97X-D3(BJ) structures (or in a few cases ωB97X-V's) that the learned potential OrbMol-v2 proposed, with harmonic thermal terms. Each is one reaction of free molecules in the gas, which was listed by rule, and the pair may react faster in another way. Against measurements on small molecules, ωB97M-V missed three of our five marks. Its reaction enthalpies are off by 7 kJ/mol on average (8%) in 27 cases with no transition metal, which passed, and by 20 (24%) in 14 with one, which missed. Its 16 rates of abstraction are off threefold on average, which passed. Its 12 other rates are off twentyfold, and their changes between like cases by 106%, which missed. The worst are its only two of transition metals: Ti(NMe2)4 with NH3 is ten million times too slow, for no known reason, and Fe(CO)4 with H2, which changes spin, 20,000 times too fast. Its 20 activation energies are off by 7 kJ/mol (42%), which missed. In that order CCSD(T), which lacks that Ti case, is off by 6%, 16%, elevenfold, eightfold and 21%. Four more cases have no calculated rate. Nearly all the rates are of silanes and germanes, and none is of Mo, W, Ru, Rh or Ir, nor of an exchange between centres, a silylation, an addition to an oxo or a transfer of O."], "members": [{"member": "TaH2(CH3)Cl2 + H2 → TaH3Cl2 + CH4", "ωB97M-V": 68.7, "PW6B95-D3(BJ)": 69.6, "PBE0-D3(BJ)": 57.0, "r²SCAN-D4": 65.6}, {"member": "TaH2(CH3)Cl2 + SiH4 → TaH3Cl2 + SiH3CH3", "ωB97M-V": 82.1, "PW6B95-D3(BJ)": 76.0, "PBE0-D3(BJ)": 73.0, "r²SCAN-D4": 85.1}], "agreement": {"margin": 4.0, "all methods": {"on_each_member's_sign": {"agree": 2, "disagree": 0}, "on_each_pair's_order": {"agree": 1, "disagree": 0}}, "PW6B95-D3(BJ) against ωB97M-V": {"on_each_member's_sign": {"agree": 2, "disagree": 0}, "on_each_pair's_order": {"agree": 1, "disagree": 0}, "mean_difference": -2.6, "mean_absolute_difference_as_percent_of_the_mean_size": 4.6, "mean_absolute_difference_in_changes_between_members_as_percent_of_their_mean_size": 52.2}, "PBE0-D3(BJ) against ωB97M-V": {"on_each_member's_sign": {"agree": 2, "disagree": 0}, "on_each_pair's_order": {"agree": 1, "disagree": 0}, "mean_difference": -10.4, "mean_absolute_difference_as_percent_of_the_mean_size": 13.8, "mean_absolute_difference_in_changes_between_members_as_percent_of_their_mean_size": 19.4}, "r²SCAN-D4 against ωB97M-V": {"on_each_member's_sign": {"agree": 2, "disagree": 0}, "on_each_pair's_order": {"agree": 1, "disagree": 0}, "mean_difference": -0.05, "mean_absolute_difference_as_percent_of_the_mean_size": 4.0, "mean_absolute_difference_in_changes_between_members_as_percent_of_their_mean_size": 45.5}}}]}